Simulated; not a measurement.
{"material": "P-4m2 AlInP₂(112) [zincblende (110)] on I4₁/amd HfSiO₄(101)", "family": "junctions of semiconductors and insulators", "design": {"substrate": "HfSiO4", "film": "AlInP2", "fit": 1}, "method": "One abrupt interface between two stoichiometric slabs in vacuum, at 0 K, with the film strained to the substrate. Indices are on the axes of each space group's standard setting. Each crystal was relaxed beforehand in r²SCAN+rVV10 in VASP. The learned potential PET-MAD ranked its faces and endings, and with D3 chose the arrangement, and but for magnetic metals and some other magnets set the film's thinning and inner displacements and each slab's far face, which DFT holds as they are. r²SCAN+rVV10 in our DFT code (PAW, 480 eV, dipole correction) relaxed up to 6 Å on each side of the interface, and the same atoms of each slab alone, for up to three pairs of endings. The values are those of the pair with the highest work of separation less the cost of its two cuts, which is the potential's less what the bare slabs gain in DFT. Band edges are those of the unstrained bulk crystals in HSE06, plus any spin–orbit shift from r²SCAN in VASP, lined up by the atoms' potentials in each slab's middle, and followed to the interface along any field there.", "check_against_measurements": {"summary": "The valence offsets were compared with published measurements on 103 pairs, whatever face was measured, and the conduction offsets on 40, many of them derived from measured gaps. They were 0.91 and 0.93 eV off (root mean square). Half of the valence offsets were within 0.38 eV, but 19 missed by over 1 eV, and the worst by 3.9 eV. Sorted afterwards, those with a face that is said to be made neutral by a partly filled plane, or with a warning of a field, did no better than predicting no change, and those with a gap of over 6 eV were about 1.2 eV off. The work and the dipole are unchecked. About a fifth of the library was added after this comparison: most of its magnets, ordered alloys and semimetals, every crystal of over 24 atoms, and those with Pr, Nd or a noble gas.", "properties": {"valence offset": {"bar": "missed, with a mean error in a change of 0.92 eV, against a bar of 0.35 and 1.76 for predicting no change", "least_change_taken_as_resolved": "0.95 eV"}, "conduction offset": {"bar": "missed, with a mean error in a change of 0.70 eV, against a bar of 0.35 and 1.42 for predicting no change", "least_change_taken_as_resolved": "0.95 eV"}}}, "warnings": ["AlInP₂ is a small ordered cell, which stands for a crystal whose mixed atoms are usually disordered. Its gap and band edges may differ from a random one's by a few tenths of an eV.", "Nothing tests how far the two crystals would react in time, or whether this interface could be grown. Other faces, endings or oxygen contents can give very different values."], "substrate": {"formula": "HfSiO4", "space_group": "I4_1/amd", "lattice_lengths_A": [6.557, 6.557, 5.963], "face": "(101)", "cells_in_the_ending": 1, "outer_planes_before_relaxing": "Hf, O₃ at 0.4 Å, SiO at 1.1 Å, SiO at 2.2 Å", "on_the_relaxed_bare_face": "each element's outermost atom lies at a depth of 0.0 Å for O, 0.2 Å for Hf and 0.8 Å for Si", "hse06_gap_eV": 7.29, "r2scan_rvv10_gap_without_spin_orbit_coupling_eV": 6.06, "spin_orbit_coupling_included": true, "bare_ionisation_energy_eV": 7.26, "bare_electron_affinity_eV": -0.03}, "film": {"formula": "AlInP2", "space_group": "P-4m2", "lattice_lengths_A": [4.0, 4.0, 5.688], "face": "(112)", "cells_in_the_ending": 1, "outer_planes_before_relaxing": "AlInP₂, AlInP₂ at 2.1 Å", "on_the_relaxed_bare_face": "each element's outermost atom lies at a depth of 0.0 Å for P, 0.7 Å for In and 0.8 Å for Al", "note": "The lattice lengths are the unstrained crystal's, and the bare levels the strained film's.", "hse06_gap_eV": 2.19, "r2scan_rvv10_gap_without_spin_orbit_coupling_eV": 1.84, "spin_orbit_coupling_included": true, "bare_ionisation_energy_eV": 5.75, "bare_electron_affinity_eV": 3.57}, "fit": "2 cells of AlInP₂(112) on 3 of HfSiO₄(101), with [1-10] along [1-1-1], in 87.2 Å² and 252 atoms; the film is strained by +0.2% and −4.1% in the plane and +1.7% along its normal", "values": {"valence_offset_eV": 2.72, "conduction_offset_eV": -2.38, "work_of_separation_J_per_m2": 0.83, "shortest_distance_across_A": 1.86, "interface_dipole_eV": 1.21, "alignment": "straddling (type I), with the lower conduction edge in AlInP₂ and the higher valence edge in AlInP₂"}, "standard_errors": {}, "definitions": {"valence_offset_eV": "The film's valence edge less the substrate's.", "conduction_offset_eV": "The film's conduction edge less the substrate's.", "work_of_separation_J_per_m2": "The energy to part the interface into two relaxed slabs, with the film still strained.", "shortest_distance_across_A": "The shortest distance between an atom of the substrate and one of the film.", "interface_dipole_eV": "How far joining raises the film's levels against the substrate's, from where a common vacuum level puts them."}, "search": ["the learned potential PET-MAD, with D3's dispersion, relaxed 32 placings, and has a work of separation of 0.83 J/m² for this one", "HfSiO₄ ends, before relaxing and in one cell of its face, in Hf, O₃ at 0.4 Å, SiO at 1.1 Å, SiO at 2.2 Å", "AlInP₂ ends, before relaxing and in one cell of its face, in AlInP₂, AlInP₂ at 2.1 Å", "AlInP₂'s indices are on its ordered cell's axes, and its (112) is the (110) face of its parent zincblende"], "other_endings": [], "bonding": "shortest distance across 1.86 Å (Al–O, the film's atom first); contacts within 1.17 times their covalent radii and 0.7 Å of both atoms' shortest: Al–O 2.3 per nm² at 1.86–1.87 Å, In–O 2.3 per nm² at 2.42–2.43 Å, P–Hf 4.6 per nm² at 2.56–2.86 Å, In–Hf 1.1 per nm² at 3.40 Å", "structure": {"cell_A": [[5.512, 0.0, 0.0], [-0.675, 15.814, 0.0], [0.0, 0.0, 53.76]], "symbols": "Hf O O O O Si Si O O O O Hf Hf O O O O Si Si O O O O Hf Hf O O O O Si Si O O O O Hf Hf O O O O Si Si O O O O Hf Hf O O O O Si Si O O O O Hf Hf O O O O Si Si O O O O Hf Hf O O O O Si Si O O O O Hf Hf O O O O Si Si O O O O Hf Hf O O O O Si Si O O O O Hf Hf O O O O Si Si O O O O Hf Hf O O O O Si Si O O O O Hf Hf O O O O Si Si O O O O Hf Hf O O O O Si Si O O O O Hf Hf O O O O Si Si O O O O Hf Hf O O O O Si Si O O O O Hf P In Al P P In Al P P In Al P P In Al P P In Al P P In Al P P In Al P P In Al P P In Al P P In Al P P In Al P P In Al P P In Al P P In Al P P In Al P P In Al P P In Al P P In Al P", "substrate_atoms": 180, "positions_from_the_learned_potential_A": [[4.5, 3.33, 7.39], [3.13, 4.77, 7.22], [-0.03, 1.6, 7.22], [2.88, 2.13, 7.68], [0.55, 4.49, 8.03], [0.28, 0.2, 7.96], [2.95, 2.19, 9.25], [4.29, 3.17, 9.4], [0.4, 0.3, 9.64], [1.69, 2.77, 10.07], [3.14, 0.81, 10.06], [0.31, 4.31, 10.35], [1.39, 1.03, 11.43], [-0.04, 2.54, 11.78], [4.03, 4.49, 11.78], [1.27, 5.02, 12.04], [2.86, 2.11, 12.53], [4.16, 3.08, 12.55], [1.41, 5.12, 13.65], [1.1, 0.81, 13.67], [4.3, 3.18, 14.16], [4.0, 0.39, 14.45], [1.55, 3.71, 14.45], [2.55, 1.89, 14.75], [5.31, 3.93, 15.86], [2.24, 0.15, 16.16], [0.8, 2.1, 16.16], [3.55, 2.63, 16.45], [1.25, 5.0, 16.94], [0.94, 0.69, 16.96], [3.69, 2.73, 18.06], [5.0, 3.7, 18.08], [1.08, 0.8, 18.57], [2.39, 3.28, 18.86], [3.83, 1.33, 18.86], [0.94, 4.77, 19.17], [2.08, 1.54, 20.27], [0.63, 3.03, 20.57], [4.7, 4.99, 20.57], [0.33, 0.24, 20.86], [3.53, 2.61, 21.35], [4.84, 3.58, 21.37], [0.47, 0.35, 22.47], [1.77, 1.31, 22.49], [4.95, 3.69, 22.99], [4.68, 0.91, 23.28], [2.19, 4.21, 23.26], [3.21, 2.38, 23.58], [0.42, 4.4, 24.65], [2.94, 0.68, 25.0], [1.4, 2.59, 24.95], [4.06, 3.32, 25.34], [0.39, 0.15, 25.67], [1.62, 1.21, 25.79], [4.26, 3.17, 26.96], [0.12, 4.11, 27.0], [1.63, 1.4, 27.38], [3.17, 3.9, 28.08], [4.39, 1.66, 27.36], [0.13, 0.1, 27.82], [0.6, 8.6, 7.39], [4.74, 10.04, 7.22], [1.58, 6.87, 7.22], [4.49, 7.4, 7.68], [2.16, 9.76, 8.03], [1.89, 5.48, 7.96], [4.57, 7.46, 9.25], [0.39, 8.45, 9.4], [2.02, 5.57, 9.64], [3.3, 8.04, 10.07], [4.75, 6.08, 10.06], [1.92, 9.58, 10.35], [3.0, 6.3, 11.43], [1.57, 7.81, 11.78], [0.13, 9.76, 11.78], [2.88, 10.29, 12.04], [4.47, 7.39, 12.53], [0.26, 8.35, 12.55], [3.02, 10.39, 13.65], [2.71, 6.08, 13.67], [0.4, 8.45, 14.16], [0.1, 5.66, 14.45], [3.16, 8.98, 14.45], [4.16, 7.16, 14.75], [1.41, 9.2, 15.86], [3.85, 5.42, 16.16], [2.41, 7.37, 16.16], [5.17, 7.9, 16.45], [2.86, 10.27, 16.94], [2.55, 5.96, 16.96], [-0.21, 8.0, 18.06], [1.1, 8.97, 18.08], [2.69, 6.07, 18.57], [4.0, 8.55, 18.86], [-0.07, 6.6, 18.86], [2.55, 10.04, 19.17], [3.69, 6.81, 20.27], [2.24, 8.31, 20.57], [0.8, 10.26, 20.57], [1.94, 5.51, 20.86], [5.15, 7.89, 21.35], [0.94, 8.85, 21.37], [2.08, 5.62, 22.47], [3.38, 6.58, 22.49], [1.08, 8.93, 22.98], [0.78, 6.16, 23.29], [3.82, 9.47, 23.25], [4.84, 7.66, 23.58], [2.07, 9.7, 24.62], [4.6, 5.98, 25.1], [3.09, 7.88, 25.05], [0.37, 8.46, 25.26], [1.99, 5.43, 25.74], [3.26, 6.49, 25.87], [0.5, 8.51, 26.88], [1.76, 9.53, 27.01], [3.28, 6.54, 27.51], [4.62, 8.95, 27.56], [0.76, 7.1, 27.56], [1.51, 5.32, 27.78], [2.21, 13.87, 7.39], [0.84, 15.31, 7.22], [3.19, 12.14, 7.22], [0.59, 12.67, 7.68], [3.77, 15.03, 8.03], [3.5, 10.75, 7.96], [0.67, 12.73, 9.25], [2.0, 13.72, 9.4], [3.63, 10.84, 9.64], [4.91, 13.31, 10.07], [0.85, 11.35, 10.06], [3.53, 14.85, 10.35], [4.61, 11.57, 11.43], [3.19, 13.08, 11.78], [1.74, 15.03, 11.78], [4.49, 15.56, 12.04], [0.57, 12.66, 12.53], [1.87, 13.62, 12.55], [4.63, 15.66, 13.65], [4.32, 11.35, 13.67], [2.01, 13.72, 14.16], [1.71, 10.93, 14.45], [4.77, 14.25, 14.45], [0.26, 12.43, 14.75], [3.02, 14.47, 15.86], [-0.05, 10.69, 16.16], [4.02, 12.64, 16.16], [1.27, 13.17, 16.45], [4.47, 15.54, 16.94], [4.16, 11.24, 16.96], [1.41, 13.27, 18.06], [2.71, 14.24, 18.08], [4.3, 11.34, 18.57], [0.1, 13.82, 18.86], [1.55, 11.87, 18.86], [4.16, 15.31, 19.17], [-0.21, 12.08, 20.27], [3.85, 13.58, 20.57], [2.41, 15.53, 20.57], [3.55, 10.79, 20.86], [1.25, 13.16, 21.35], [2.55, 14.12, 21.37], [3.69, 10.89, 22.47], [5.0, 11.85, 22.49], [2.67, 14.22, 23.01], [2.38, 11.42, 23.23], [-0.07, 14.75, 23.25], [0.95, 12.95, 23.58], [3.69, 14.96, 24.71], [0.65, 11.18, 24.93], [4.74, 13.16, 24.94], [1.99, 13.55, 25.44], [3.55, 10.82, 25.6], [4.89, 11.76, 25.72], [2.14, 13.78, 27.07], [3.51, 14.68, 26.97], [-0.5, 11.77, 27.31], [0.95, 14.54, 27.78], [2.42, 12.44, 28.12], [3.43, 10.58, 27.69], [4.47, 13.85, 46.54], [3.93, 0.08, 45.83], [3.49, 11.9, 45.79], [4.81, 10.09, 46.35], [1.73, 11.9, 44.26], [0.19, 13.9, 44.3], [0.4, 9.98, 44.26], [1.84, 8.11, 44.07], [4.57, 9.91, 42.27], [3.07, 11.93, 42.11], [3.58, 0.08, 42.14], [4.4, 14.05, 42.09], [2.21, 0.04, 40.21], [0.37, 9.96, 40.11], [0.21, 13.94, 40.13], [1.69, 12.08, 40.03], [4.38, 13.89, 38.17], [3.55, 0.09, 38.07], [3.05, 11.97, 38.09], [4.53, 10.12, 37.99], [1.71, 11.92, 36.13], [0.2, 13.94, 36.03], [0.38, 10.0, 36.05], [1.85, 8.15, 35.95], [4.59, 9.95, 34.04], [2.96, 11.89, 33.9], [3.58, 0.12, 34.12], [4.25, 14.03, 34.0], [2.03, 0.08, 32.38], [0.38, 9.93, 31.8], [0.03, 14.0, 32.06], [1.49, 12.2, 31.82], [4.44, 14.12, 30.01], [3.89, 7.76, 29.41], [2.88, 12.45, 29.92], [3.91, 10.27, 30.18], [4.8, 5.94, 46.54], [3.59, 7.99, 45.83], [3.83, 3.99, 45.79], [5.14, 2.18, 46.35], [2.07, 3.99, 44.26], [0.53, 5.99, 44.3], [0.73, 2.08, 44.26], [2.18, 0.2, 44.07], [4.91, 2.01, 42.27], [3.4, 4.03, 42.11], [3.24, 7.99, 42.14], [4.74, 6.14, 42.09], [1.88, 7.94, 40.21], [0.71, 2.06, 40.11], [0.55, 6.03, 40.13], [2.02, 4.18, 40.03], [4.72, 5.98, 38.17], [3.21, 8.0, 38.07], [3.39, 4.06, 38.09], [4.86, 2.21, 37.99], [2.04, 4.01, 36.13], [0.54, 6.03, 36.03], [0.71, 2.1, 36.05], [2.19, 0.25, 35.95], [4.87, 2.07, 34.17], [3.41, 4.1, 33.99], [3.21, 8.06, 33.91], [4.75, 6.2, 33.88], [2.03, 7.95, 31.82], [0.75, 2.22, 32.1], [0.75, 6.03, 32.02], [2.25, 4.17, 31.74], [5.26, 5.71, 29.96], [3.65, 0.18, 30.61], [3.8, 3.89, 29.84], [5.12, 2.0, 29.93]], "relaxed_positions_A": [[4.5, 3.33, 7.39], [3.13, 4.77, 7.22], [-0.03, 1.6, 7.22], [2.88, 2.13, 7.68], [0.55, 4.49, 8.03], [0.28, 0.2, 7.96], [2.95, 2.19, 9.25], [4.29, 3.17, 9.4], [0.4, 0.3, 9.64], [1.69, 2.77, 10.07], [3.14, 0.81, 10.06], [0.31, 4.31, 10.35], [1.39, 1.03, 11.43], [-0.04, 2.54, 11.78], [4.03, 4.49, 11.78], [1.27, 5.02, 12.04], [2.86, 2.11, 12.53], [4.16, 3.08, 12.55], [1.41, 5.12, 13.65], [1.1, 0.81, 13.67], [4.3, 3.18, 14.16], [4.0, 0.39, 14.45], [1.55, 3.71, 14.45], [2.55, 1.89, 14.75], [5.31, 3.93, 15.86], [2.24, 0.15, 16.16], [0.8, 2.1, 16.16], [3.55, 2.63, 16.45], [1.25, 5.0, 16.94], [0.94, 0.69, 16.96], [3.69, 2.73, 18.06], [5.0, 3.7, 18.08], [1.08, 0.8, 18.57], [2.39, 3.28, 18.86], [3.83, 1.33, 18.86], [0.94, 4.77, 19.17], [2.08, 1.54, 20.27], [0.63, 3.03, 20.57], [4.7, 4.99, 20.57], [0.33, 0.24, 20.86], [3.53, 2.61, 21.35], [4.84, 3.58, 21.37], [0.47, 0.35, 22.47], [1.77, 1.31, 22.49], [4.95, 3.69, 22.99], [4.68, 0.91, 23.27], [2.19, 4.2, 23.25], [3.21, 2.38, 23.59], [0.43, 4.41, 24.66], [2.94, 0.68, 25.0], [1.4, 2.59, 24.94], [4.05, 3.32, 25.33], [0.4, 0.15, 25.65], [1.63, 1.21, 25.79], [4.27, 3.18, 26.95], [0.13, 4.12, 26.98], [1.64, 1.41, 27.38], [3.18, 3.89, 28.07], [4.41, 1.66, 27.33], [0.13, 0.1, 27.83], [0.6, 8.6, 7.39], [4.74, 10.04, 7.22], [1.58, 6.87, 7.22], [4.49, 7.4, 7.68], [2.16, 9.76, 8.03], [1.89, 5.48, 7.96], [4.57, 7.46, 9.25], [0.39, 8.45, 9.4], [2.02, 5.57, 9.64], [3.3, 8.04, 10.07], [4.75, 6.08, 10.06], [1.92, 9.58, 10.35], [3.0, 6.3, 11.43], [1.57, 7.81, 11.78], [0.13, 9.76, 11.78], [2.88, 10.29, 12.04], [4.47, 7.39, 12.53], [0.26, 8.35, 12.55], [3.02, 10.39, 13.65], [2.71, 6.08, 13.67], [0.4, 8.45, 14.16], [0.1, 5.66, 14.45], [3.16, 8.98, 14.45], [4.16, 7.16, 14.75], [1.41, 9.2, 15.86], [3.85, 5.42, 16.16], [2.41, 7.37, 16.16], [5.17, 7.9, 16.45], [2.86, 10.27, 16.94], [2.55, 5.96, 16.96], [-0.21, 8.0, 18.06], [1.1, 8.97, 18.08], [2.69, 6.07, 18.57], [4.0, 8.55, 18.86], [-0.07, 6.6, 18.86], [2.55, 10.04, 19.17], [3.69, 6.81, 20.27], [2.24, 8.31, 20.57], [0.8, 10.26, 20.57], [1.94, 5.51, 20.86], [5.15, 7.89, 21.35], [0.94, 8.85, 21.37], [2.08, 5.62, 22.47], [3.38, 6.58, 22.49], [1.08, 8.94, 22.98], [0.77, 6.16, 23.28], [3.82, 9.46, 23.25], [4.84, 7.66, 23.59], [2.07, 9.69, 24.63], [4.59, 5.98, 25.09], [3.08, 7.88, 25.04], [0.37, 8.45, 25.26], [1.98, 5.43, 25.73], [3.25, 6.49, 25.87], [0.5, 8.51, 26.88], [1.76, 9.54, 26.99], [3.27, 6.53, 27.5], [4.62, 8.96, 27.56], [0.76, 7.09, 27.55], [1.51, 5.33, 27.8], [2.21, 13.87, 7.39], [0.84, 15.31, 7.22], [3.19, 12.14, 7.22], [0.59, 12.67, 7.68], [3.77, 15.03, 8.03], [3.5, 10.75, 7.96], [0.67, 12.73, 9.25], [2.0, 13.72, 9.4], [3.63, 10.84, 9.64], [4.91, 13.31, 10.07], [0.85, 11.35, 10.06], [3.53, 14.85, 10.35], [4.61, 11.57, 11.43], [3.19, 13.08, 11.78], [1.74, 15.03, 11.78], [4.49, 15.56, 12.04], [0.57, 12.66, 12.53], [1.87, 13.62, 12.55], [4.63, 15.66, 13.65], [4.32, 11.35, 13.67], [2.01, 13.72, 14.16], [1.71, 10.93, 14.45], [4.77, 14.25, 14.45], [0.26, 12.43, 14.75], [3.02, 14.47, 15.86], [-0.05, 10.69, 16.16], [4.02, 12.64, 16.16], [1.27, 13.17, 16.45], [4.47, 15.54, 16.94], [4.16, 11.24, 16.96], [1.41, 13.27, 18.06], [2.71, 14.24, 18.08], [4.3, 11.34, 18.57], [0.1, 13.82, 18.86], [1.55, 11.87, 18.86], [4.16, 15.31, 19.17], [-0.21, 12.08, 20.27], [3.85, 13.58, 20.57], [2.41, 15.53, 20.57], [3.55, 10.79, 20.86], [1.25, 13.16, 21.35], [2.55, 14.12, 21.37], [3.69, 10.89, 22.47], [5.0, 11.85, 22.49], [2.68, 14.22, 23.0], [2.37, 11.42, 23.23], [-0.07, 14.75, 23.24], [0.96, 12.95, 23.6], [3.7, 14.96, 24.71], [0.65, 11.18, 24.92], [4.74, 13.16, 24.93], [1.99, 13.55, 25.45], [3.54, 10.82, 25.6], [4.89, 11.76, 25.72], [2.15, 13.78, 27.08], [3.52, 14.68, 26.95], [-0.5, 11.78, 27.3], [0.97, 14.57, 27.79], [2.42, 12.44, 28.11], [3.44, 10.57, 27.7], [4.46, 13.85, 46.55], [3.93, 0.09, 45.84], [3.49, 11.91, 45.8], [4.8, 10.1, 46.36], [1.73, 11.9, 44.27], [0.19, 13.91, 44.3], [0.39, 9.99, 44.27], [1.84, 8.12, 44.07], [4.57, 9.92, 42.28], [3.06, 11.94, 42.12], [3.57, 0.09, 42.14], [4.39, 14.05, 42.1], [2.21, 0.05, 40.22], [0.37, 9.97, 40.12], [0.21, 13.94, 40.13], [1.68, 12.09, 40.03], [4.38, 13.89, 38.18], [3.55, 0.1, 38.08], [3.05, 11.98, 38.09], [4.52, 10.13, 37.99], [1.7, 11.93, 36.14], [0.2, 13.95, 36.04], [0.37, 10.01, 36.05], [1.85, 8.16, 35.96], [4.59, 9.95, 34.03], [2.95, 11.89, 33.91], [3.58, 0.13, 34.12], [4.24, 14.03, 34.0], [2.03, 0.08, 32.36], [0.38, 9.93, 31.8], [0.01, 14.01, 32.06], [1.48, 12.2, 31.81], [4.44, 14.13, 29.98], [3.81, 7.77, 29.51], [2.86, 12.46, 29.91], [3.87, 10.28, 30.2], [4.8, 5.95, 46.55], [3.59, 8.0, 45.84], [3.82, 4.0, 45.8], [5.14, 2.19, 46.36], [2.07, 4.0, 44.27], [0.53, 6.0, 44.3], [0.73, 2.08, 44.27], [2.18, 0.21, 44.07], [4.9, 2.02, 42.28], [3.4, 4.03, 42.12], [3.24, 8.0, 42.14], [4.73, 6.15, 42.1], [1.87, 7.95, 40.22], [0.71, 2.06, 40.12], [0.54, 6.04, 40.13], [2.02, 4.18, 40.03], [4.71, 5.99, 38.18], [3.21, 8.01, 38.08], [3.38, 4.07, 38.09], [4.86, 2.22, 37.99], [2.04, 4.02, 36.14], [0.54, 6.04, 36.04], [0.71, 2.11, 36.05], [2.19, 0.25, 35.96], [4.86, 2.08, 34.17], [3.39, 4.11, 33.99], [3.21, 8.05, 33.92], [4.75, 6.19, 33.88], [2.03, 7.93, 31.8], [0.74, 2.2, 32.12], [0.73, 6.02, 32.01], [2.24, 4.17, 31.72], [5.23, 5.73, 29.94], [3.62, 0.18, 30.56], [3.79, 3.87, 29.84], [5.14, 1.99, 29.92]], "largest_force_eV_per_A": 0.018}, "run_times": ["structure search with the learned potential PET-MAD and D3 (252 atoms): 862 s on 16 vCPUs (AMD EPYC).", "r²SCAN+rVV10 potentials and edges of a bulk crystal in our DFT code, 2 runs (4 to 12 atoms): 5 to 7 s each on 16 vCPUs (AMD EPYC).", "HSE06 band edges of a bulk crystal in our DFT code, 2 runs (4 to 12 atoms): 7 to 29 s each on 16 vCPUs (AMD EPYC, Intel Xeon).", "r²SCAN+rVV10 relaxation of a slab in our DFT code, 3 runs (72 to 252 atoms): 77 to 1,709 s each on 16 vCPUs (AMD EPYC).", "r²SCAN+rVV10 single point of a slab in our DFT code, 3 runs (72 to 252 atoms): 24 to 309 s each on 16 vCPUs (AMD EPYC)."]}